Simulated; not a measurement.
{"series": "Local modes of Ga_Al–H_i in wurtzite AlN, by charge", "what_changes": "the charge", "about": "These values are gathered from the members' own records, and the series may have further members that aren't given here. A pair of members is compared in the methods that have both. The methods disagree on it if two put it in opposite orders, each by more than any stated margin, and it's otherwise too close to tell if one is within that margin. Signs are counted likewise. A percentage is null where the mean size is within the margin. Agreement between methods doesn't show that they're right.", "quantities": [{"quantity": "the harmonic wavenumber of the highest local vibrational mode of the defect's light atoms and their neighbours, in cm⁻¹", "methods_and_checks": ["Plane-wave PAW DFT in VASP, by finite displacements, in cells of 64 to 224 sites. Each method relaxes the defect itself, on one fixed lattice. A mode counts as local only outside the host's phonon bands, so a defect with none may still vibrate faster than one whose mode lies in a gap between them. Another method's value is for the mode that is highest in r²SCAN, though it may not be that method's own highest. It's r²SCAN's value times their ratio, which may be from a smaller cell or fewer k-points. A small v is a vacancy. For modes of H, r²SCAN passed a check against 43 measured lines, mostly stretches, in Si, Ge, III–V and II–VI compounds and oxides. Taking the anharmonic fundamental where one is given, it was 3.3% off on average and 12% at worst, and its changes between defects in one host were 15% off, with the right sign in all 61 that were over 3%. Ten of those stretches have only a harmonic value, which was 5% too high on average. With the same anharmonic shifts, HSE06 was about 4% off (mostly too high), PBEsol 6% (mostly too low) and RPBE 3%."], "members": [{"member": "-1", "note": "In r²SCAN it lies 90% above the host's phonon bands. The light atom with the largest share is H (97%), which is nearest to Al at 1.75 Å and Al at 1.75 Å.", "r²SCAN": 1706.0, "HSE06": 1687.0, "PBEsol": 1643.0, "RPBE": 1655.0}, {"member": "+1", "note": "In r²SCAN it lies 299% above the host's phonon bands. The light atom with the largest share is H (94%), which is nearest to N at 1.01 Å. Its form may be metastable in r²SCAN.", "r²SCAN": 3582.0, "HSE06": 3654.0, "PBEsol": 3474.0, "RPBE": 3532.0}], "agreement": {"margin": 10.0, "all methods": {"on_each_member's_sign": {"agree": 2, "disagree": 0}, "on_each_pair's_order": {"agree": 1, "disagree": 0}}, "HSE06 against r²SCAN": {"on_each_member's_sign": {"agree": 2, "disagree": 0}, "on_each_pair's_order": {"agree": 1, "disagree": 0}, "mean_difference": 26.5, "mean_absolute_difference_as_percent_of_the_mean_size": 1.7, "mean_absolute_difference_in_changes_between_members_as_percent_of_their_mean_size": 4.9}, "PBEsol against r²SCAN": {"on_each_member's_sign": {"agree": 2, "disagree": 0}, "on_each_pair's_order": {"agree": 1, "disagree": 0}, "mean_difference": -85.5, "mean_absolute_difference_as_percent_of_the_mean_size": 3.2, "mean_absolute_difference_in_changes_between_members_as_percent_of_their_mean_size": 2.4}, "RPBE against r²SCAN": {"on_each_member's_sign": {"agree": 2, "disagree": 0}, "on_each_pair's_order": {"agree": 1, "disagree": 0}, "mean_difference": -50.5, "mean_absolute_difference_as_percent_of_the_mean_size": 1.9, "mean_absolute_difference_in_changes_between_members_as_percent_of_their_mean_size": 0.1}}}]}